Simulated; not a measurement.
{"material": "Fm-3m Li₂S(111) on I-42m Ag₂BaGeS₄(100)", "family": "junctions of semiconductors and insulators", "design": {"substrate": "Ag2BaGeS4", "film": "Li2S", "fit": 1}, "method": "One abrupt interface between two stoichiometric slabs in vacuum, at 0 K, with the film strained to the substrate. Indices are on the axes of each space group's standard setting. Each crystal was relaxed beforehand in r²SCAN+rVV10 in VASP. The learned potential PET-MAD ranked its faces and endings, and with D3 chose the arrangement, and but for magnetic metals and some other magnets set the film's thinning and inner displacements and each slab's far face, which DFT holds as they are. r²SCAN+rVV10 in our DFT code (PAW, 480 eV, dipole correction) relaxed up to 6 Å on each side of the interface, and the same atoms of each slab alone, for up to three pairs of endings. The values are those of the pair with the highest work of separation less the cost of its two cuts, which is the potential's less what the bare slabs gain in DFT. Band edges are those of the unstrained bulk crystals in HSE06, plus any spin–orbit shift from r²SCAN in VASP, lined up by the atoms' potentials in each slab's middle, and followed to the interface along any field there.", "check_against_measurements": {"summary": "The valence offsets were compared with published measurements on 103 pairs, whatever face was measured, and the conduction offsets on 40, many of them derived from measured gaps. They were 0.91 and 0.93 eV off (root mean square). Half of the valence offsets were within 0.38 eV, but 19 missed by over 1 eV, and the worst by 3.9 eV. Sorted afterwards, those with a face that is said to be made neutral by a partly filled plane, or with a warning of a field, did no better than predicting no change, and those with a gap of over 6 eV were about 1.2 eV off. The work and the dipole are unchecked. About a fifth of the library was added after this comparison: most of its magnets, ordered alloys and semimetals, every crystal of over 24 atoms, and those with Pr, Nd or a noble gas.", "properties": {"valence offset": {"bar": "missed, with a mean error in a change of 0.92 eV, against a bar of 0.35 and 1.76 for predicting no change", "least_change_taken_as_resolved": "0.95 eV"}, "conduction offset": {"bar": "missed, with a mean error in a change of 0.70 eV, against a bar of 0.35 and 1.42 for predicting no change", "least_change_taken_as_resolved": "0.95 eV"}}}, "known_limit": "Our DFT code often warns that a k-mesh, which is shifted off Γ, lacks the crystal's symmetry. For 107 bulk crystals with that warning, the HSE06 gaps were within 0.1 eV of VASP's. Its effect on the slabs is untested.", "warnings": ["Nothing tests how far the two crystals would react in time, or whether this interface could be grown. Other faces, endings or oxygen contents can give very different values."], "substrate": {"formula": "Ag2BaGeS4", "space_group": "I-42m", "lattice_lengths_A": [6.813, 6.813, 8.001], "face": "(100)", "cells_in_the_ending": 1, "outer_planes_before_relaxing": "S₂, Ag₂BaGe at 1.3 Å, S₂ at 2.6 Å", "on_the_relaxed_bare_face": "each element's outermost atom lies at a depth of 0.0 Å for S, 1.2 Å for Ge, 1.4 Å for Ag and 1.4 Å for Ba", "hse06_gap_eV": 1.63, "r2scan_rvv10_gap_without_spin_orbit_coupling_eV": 0.98, "spin_orbit_coupling_included": true, "bare_ionisation_energy_eV": 5.48, "bare_electron_affinity_eV": 3.85}, "film": {"formula": "Li2S", "space_group": "Fm-3m", "lattice_lengths_A": [5.66, 5.66, 5.66], "face": "(111)", "cells_in_the_ending": 1, "outer_planes_before_relaxing": "Li, S at 0.8 Å, Li at 1.6 Å", "on_the_relaxed_bare_face": "each element's outermost atom lies at a depth of 0.0 Å for Li and 0.7 Å for S", "note": "The lattice lengths are the unstrained crystal's, and the bare levels the strained film's.", "hse06_gap_eV": 4.32, "r2scan_rvv10_gap_without_spin_orbit_coupling_eV": 3.8, "spin_orbit_coupling_included": false, "bare_ionisation_energy_eV": 5.07, "bare_electron_affinity_eV": 0.74}, "fit": "4 cells of Li₂S(111) on 1 of Ag₂BaGeS₄(100), with [1-21] along [010], in 54.5 Å² and 128 atoms; the film is strained by +0.0% and −1.7% in the plane and +0.5% along its normal", "values": {"valence_offset_eV": -0.49, "conduction_offset_eV": 2.21, "work_of_separation_J_per_m2": 0.32, "shortest_distance_across_A": 2.41, "interface_dipole_eV": -0.9, "alignment": "straddling (type I), with the lower conduction edge in Ag₂BaGeS₄ and the higher valence edge in Ag₂BaGeS₄"}, "standard_errors": {}, "definitions": {"valence_offset_eV": "The film's valence edge less the substrate's.", "conduction_offset_eV": "The film's conduction edge less the substrate's.", "work_of_separation_J_per_m2": "The energy to part the interface into two relaxed slabs, with the film still strained.", "shortest_distance_across_A": "The shortest distance between an atom of the substrate and one of the film.", "interface_dipole_eV": "How far joining raises the film's levels against the substrate's, from where a common vacuum level puts them."}, "search": ["the learned potential PET-MAD, with D3's dispersion, relaxed 32 placings, and has a work of separation of 0.41 J/m² for this one", "Ag₂BaGeS₄ ends, before relaxing and in one cell of its face, in S₂, Ag₂BaGe at 1.3 Å, S₂ at 2.6 Å", "Li₂S ends, before relaxing and in one cell of its face, in Li, S at 0.8 Å, Li at 1.6 Å"], "other_endings": [], "bonding": "shortest distance across 2.41 Å (Li–S, the film's atom first); contacts within 1.17 times their covalent radii and 0.7 Å of both atoms' shortest: Li–S 3.7 per nm² at 2.41–2.68 Å, S–Ba 1.8 per nm² at 3.67 Å", "structure": {"cell_A": [[6.813, 0.0, 0.0], [0.0, 8.001, 0.0], [0.0, 0.0, 57.6]], "symbols": "S S Ag Ag Ba Ge S S S S Ag Ag Ba Ge S S S S Ag Ag Ba Ge S S S S Ag Ag Ba Ge S S S S Ag Ag Ba Ge S S S S Ag Ag Ba Ge S S S S Ag Ag Ba Ge S S Li S Li Li S Li Li S Li Li S Li Li S Li Li S Li Li S Li Li S Li Li S Li Li S Li Li S Li Li S Li Li S Li Li S Li Li S Li Li S Li Li S Li Li S Li Li S Li Li S Li Li S Li Li S Li Li S Li Li S Li", "substrate_atoms": 56, "positions_from_the_learned_potential_A": [[5.57, 5.39, 7.26], [1.23, 2.61, 7.26], [3.25, 2.58, 8.66], [3.55, 5.42, 8.66], [0.0, 8.0, 8.69], [6.81, 4.0, 8.45], [5.45, 2.77, 9.79], [1.36, 5.23, 9.79], [2.09, 1.25, 10.76], [4.72, 6.75, 10.76], [0.04, 6.13, 11.99], [6.77, 1.87, 11.99], [3.41, 4.0, 12.08], [3.41, 0.0, 12.03], [2.11, 6.75, 13.33], [4.7, 1.25, 13.33], [5.52, 5.25, 14.15], [1.29, 2.75, 14.15], [3.41, 2.0, 15.45], [3.41, 6.0, 15.45], [0.0, 0.0, 15.45], [0.0, 4.0, 15.45], [5.52, 2.75, 16.74], [1.29, 5.25, 16.74], [2.11, 1.25, 17.56], [4.7, 6.75, 17.56], [0.0, 6.0, 18.85], [0.0, 2.0, 18.85], [3.41, 4.0, 18.85], [3.41, 0.0, 18.85], [2.11, 6.75, 20.14], [4.7, 1.25, 20.14], [5.52, 5.25, 20.96], [1.29, 2.75, 20.96], [3.41, 2.0, 22.26], [3.41, 6.0, 22.26], [0.0, 0.0, 22.26], [0.0, 4.0, 22.26], [5.52, 2.75, 23.55], [1.29, 5.25, 23.55], [2.11, 1.25, 24.37], [4.7, 6.75, 24.37], [0.03, 6.42, 25.63], [6.79, 1.57, 25.65], [3.4, 3.99, 25.61], [3.41, 0.0, 25.68], [2.1, 6.77, 26.97], [4.71, 1.24, 26.98], [5.5, 5.28, 27.86], [1.34, 2.67, 27.91], [3.48, 2.54, 29.11], [3.37, 5.44, 29.02], [6.8, 7.98, 29.14], [0.01, 3.99, 29.15], [5.55, 2.68, 30.41], [1.33, 5.32, 30.33], [6.54, 4.15, 50.34], [0.86, 2.15, 49.66], [2.0, 0.15, 48.8], [0.87, 2.15, 47.19], [2.0, 0.15, 46.35], [6.54, 4.15, 45.55], [2.0, 0.15, 43.91], [6.54, 4.15, 43.09], [0.86, 2.15, 42.26], [6.54, 4.15, 40.63], [0.86, 2.15, 39.8], [1.99, 0.15, 38.98], [0.86, 2.15, 37.34], [1.98, 0.15, 36.52], [6.54, 4.15, 35.78], [1.98, 0.15, 34.03], [6.54, 0.13, 33.11], [0.78, 2.27, 32.48], [6.54, 0.15, 50.34], [0.86, 6.15, 49.66], [2.0, 4.16, 48.8], [0.87, 6.15, 47.19], [2.0, 4.15, 46.35], [6.54, 0.15, 45.55], [2.0, 4.15, 43.91], [6.54, 0.15, 43.09], [0.86, 6.15, 42.26], [6.54, 0.15, 40.63], [0.86, 6.15, 39.8], [1.99, 4.15, 38.98], [0.86, 6.15, 37.34], [2.01, 4.15, 36.57], [6.53, 0.15, 35.67], [2.04, 4.14, 34.11], [6.53, 4.16, 33.45], [0.88, 6.03, 32.57], [3.13, 6.15, 50.34], [4.27, 4.15, 49.66], [5.41, 2.15, 48.8], [4.27, 4.15, 47.19], [5.4, 2.15, 46.35], [3.13, 6.15, 45.55], [5.4, 2.15, 43.91], [3.13, 6.15, 43.09], [4.27, 4.15, 42.26], [3.13, 6.15, 40.63], [4.27, 4.15, 39.8], [5.4, 2.15, 38.98], [4.27, 4.15, 37.34], [5.39, 2.13, 36.54], [3.13, 6.16, 35.7], [5.39, 2.17, 34.09], [3.1, 2.14, 33.22], [4.34, 4.09, 32.37], [3.13, 2.15, 50.34], [4.27, 0.15, 49.66], [5.41, 6.16, 48.8], [4.27, 0.15, 47.19], [5.4, 6.15, 46.35], [3.13, 2.15, 45.55], [5.4, 6.15, 43.91], [3.13, 2.15, 43.09], [4.27, 0.15, 42.26], [3.13, 2.15, 40.63], [4.27, 0.15, 39.8], [5.4, 6.15, 38.98], [4.27, 0.15, 37.34], [5.4, 6.17, 36.56], [3.11, 2.14, 35.69], [5.4, 6.14, 34.09], [3.17, 6.15, 33.26], [4.23, 0.16, 32.59]], "relaxed_positions_A": [[5.57, 5.39, 7.26], [1.23, 2.61, 7.26], [3.25, 2.58, 8.66], [3.55, 5.42, 8.66], [0.0, 8.0, 8.69], [6.81, 4.0, 8.45], [5.45, 2.77, 9.79], [1.36, 5.23, 9.79], [2.09, 1.25, 10.76], [4.72, 6.75, 10.76], [0.04, 6.13, 11.99], [6.77, 1.87, 11.99], [3.41, 4.0, 12.08], [3.41, 0.0, 12.03], [2.11, 6.75, 13.33], [4.7, 1.25, 13.33], [5.52, 5.25, 14.15], [1.29, 2.75, 14.15], [3.41, 2.0, 15.45], [3.41, 6.0, 15.45], [0.0, 0.0, 15.45], [0.0, 4.0, 15.45], [5.52, 2.75, 16.74], [1.29, 5.25, 16.74], [2.11, 1.25, 17.56], [4.7, 6.75, 17.56], [0.0, 6.0, 18.85], [0.0, 2.0, 18.85], [3.41, 4.0, 18.85], [3.41, 0.0, 18.85], [2.11, 6.75, 20.14], [4.7, 1.25, 20.14], [5.52, 5.25, 20.96], [1.29, 2.75, 20.96], [3.41, 2.0, 22.26], [3.41, 6.0, 22.26], [0.0, 0.0, 22.26], [0.0, 4.0, 22.26], [5.52, 2.75, 23.55], [1.29, 5.25, 23.55], [2.11, 1.25, 24.37], [4.7, 6.75, 24.37], [0.01, 6.41, 25.66], [6.81, 1.59, 25.68], [3.4, 4.0, 25.63], [3.41, 0.0, 25.68], [2.09, 6.78, 26.97], [4.72, 1.23, 26.98], [5.51, 5.33, 27.86], [1.31, 2.65, 27.9], [3.47, 2.56, 29.06], [3.37, 5.45, 28.99], [6.8, 7.99, 29.31], [-0.0, 4.0, 29.13], [5.51, 2.74, 30.39], [1.35, 5.27, 30.32], [6.55, 4.14, 50.37], [0.87, 2.14, 49.69], [2.01, 0.14, 48.83], [0.87, 2.14, 47.22], [2.01, 0.14, 46.38], [6.54, 4.14, 45.58], [2.01, 0.14, 43.94], [6.55, 4.14, 43.12], [0.87, 2.14, 42.29], [6.55, 4.14, 40.66], [0.87, 2.14, 39.83], [2.0, 0.14, 39.01], [0.87, 2.14, 37.37], [1.99, 0.14, 36.51], [6.55, 4.14, 35.79], [1.97, 0.14, 34.02], [6.56, 0.12, 32.97], [0.81, 2.28, 32.5], [6.55, 0.14, 50.37], [0.87, 6.14, 49.69], [2.01, 4.14, 48.83], [0.87, 6.14, 47.22], [2.01, 4.14, 46.38], [6.54, 0.14, 45.58], [2.01, 4.14, 43.94], [6.55, 0.14, 43.12], [0.87, 6.14, 42.29], [6.55, 0.14, 40.66], [0.87, 6.14, 39.83], [2.0, 4.14, 39.01], [0.87, 6.14, 37.37], [2.02, 4.14, 36.57], [6.53, 0.14, 35.69], [2.05, 4.14, 34.12], [6.55, 4.15, 33.44], [0.88, 6.01, 32.57], [3.14, 6.14, 50.37], [4.28, 4.14, 49.69], [5.41, 2.14, 48.83], [4.28, 4.14, 47.22], [5.41, 2.14, 46.38], [3.14, 6.14, 45.58], [5.41, 2.14, 43.94], [3.14, 6.14, 43.12], [4.27, 4.14, 42.29], [3.14, 6.14, 40.66], [4.28, 4.14, 39.83], [5.41, 2.14, 39.01], [4.28, 4.14, 37.37], [5.4, 2.12, 36.54], [3.14, 6.15, 35.7], [5.39, 2.16, 34.09], [3.11, 2.14, 33.19], [4.36, 4.1, 32.38], [3.14, 2.14, 50.37], [4.28, 0.14, 49.69], [5.41, 6.14, 48.83], [4.28, 0.14, 47.22], [5.41, 6.14, 46.38], [3.14, 2.14, 45.58], [5.41, 6.14, 43.94], [3.14, 2.14, 43.12], [4.27, 0.14, 42.29], [3.14, 2.14, 40.66], [4.28, 0.14, 39.83], [5.41, 6.14, 39.01], [4.28, 0.14, 37.37], [5.41, 6.16, 36.55], [3.12, 2.13, 35.7], [5.41, 6.12, 34.09], [3.18, 6.14, 33.23], [4.23, 0.14, 32.59]], "largest_force_eV_per_A": 0.042}, "run_times": ["structure search with the learned potential PET-MAD and D3 (128 atoms): 344 s on 16 vCPUs (AMD EPYC).", "r²SCAN+rVV10 potentials and edges of a bulk crystal in our DFT code, 2 runs (3 to 8 atoms): 5 to 6 s each on 16 vCPUs (AMD EPYC).", "HSE06 band edges of a bulk crystal in our DFT code, 2 runs (3 to 8 atoms): 5 to 12 s each on 16 vCPUs (AMD EPYC).", "r²SCAN+rVV10 relaxation of a slab in our DFT code, 3 runs (56 to 128 atoms): 29 to 526 s each on 16 vCPUs (AMD EPYC).", "r²SCAN+rVV10 single point of a slab in our DFT code, 3 runs (56 to 128 atoms): 30 to 130 s each on 16 vCPUs (AMD EPYC)."]}